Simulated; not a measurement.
{"property": "nucleation of a metal on a surface: a small cluster, flat against heaped", "metal": "Zn", "atoms": 2, "substrate": "Cu(111)", "series": ["Zn clusters on Cu(111), by the number of atoms", "Clusters of 2 atoms on Cu(111), by the metal", "Clusters of 2 Zn atoms, by the substrate"], "slab": "The slab was cut from the bulk crystal, and its lowest 32 atoms are held. Its cell has 64 atoms.", "method": "Plane-wave PAW DFT, with a dipole correction, a 3×3 k-mesh and 0.15 eV of Gaussian smearing, from which the energies are extrapolated to none. r²SCAN+rVV10 (cutoff 450 eV) chose the structures. RPBE (420 eV) and PBEsol (420 eV) relaxed those again wherever they give a value, with no wider search. Each of these has its own lattice constant. In the DFT code each final energy had a search for lower electronic states with collinear spins, which doesn't try every magnetic order. There is no spin–orbit, zero-point or thermal term, and no vibrations were calculated. The free atom is in each method's lowest state, which needn't be the real atom's.", "search": "The learned potentials PET-MAD-S v1.6.0 and PET-OMat-S v1.0.0 (with D3) relaxed 200 random, grown and altered starts, and any that split or came within 4.3 Å of its periodic image was dropped. r²SCAN+rVV10 at 450 eV on a 2×2 k-mesh shifted off Γ began to relax 10 of their low structures, and went on with 7, of which 4 had the full settings. A potential also chose some of the relaxations' steps, but every structure here ends on DFT's own forces (at most 0.06 eV/Å, or 0.08 in the other relaxed methods).", "definitions": "A cluster is heaped if an atom sits on top of others, or stands over 1.2 Å above one and clearly further from the slab, so an upright one counts. Any other is called flat, and can be tilted, puckered or even three-dimensional. Either may be a saddle. One under which a bond of the slab has parted counts apart, as reacted. Reactions, alloying and defects weren't searched for. But for their difference, the energies are of the lower of flat and heaped, and a positive binding is a gain.", "known_errors": "This method missed our own marks against measurements. In r²SCAN+rVV10, dimers' binding on metals had a median error of 47% (0.09 eV; always guessing the measured median gives 34%), too strong in 6 of 14, with the right sign in 10 of 11 changes over 0.1 eV. Lone atoms' binding, nearly all on metals, had a median error of 26% (0.53 eV; always guessing the measured median gives 15%), too strong in 21 of 26, with the right sign in 48 of 62 changes over 0.1 eV. Whether the flat cluster of six is the lower gave the observed wetting in 50 of 59 pairs, and wrongly said 'wets' in 9 and 'does not wet' in 0, while guessing that metals alone are wetted gets 50. No nitride, silica or passivated face was among these. A search of twice the effort from another seed, on 25 random pairs of this sort, ended over 0.1 eV lower for 8 of 129 structures and as much higher for 1 (by at most 1.2 eV, or 11% of that one's binding against free atoms). It found 6 forms that the first hadn't, and missed 3. With a denser mesh (and a metal one layer thicker) or a wider sheet, the binding per atom of 12 clusters of four against free atoms moved by at most 0.09 eV (2%). Heaped less flat moved by at most 0.11 eV (10% of its mean size), but for one case whose new search missed the lowest heap, by 2.0 eV.", "energies_eV": {"heaped less flat, for the whole cluster (positive if flat is lower)": {"r²SCAN+rVV10": 0.91, "RPBE": 0.38, "PBEsol": 0.86}, "binding per atom, against lone adatoms": {"r²SCAN+rVV10": -0.01, "RPBE": -0.04, "PBEsol": 0.0}, "binding of the last atom, against a lone adatom": {"r²SCAN+rVV10": -0.01, "RPBE": -0.08, "PBEsol": 0.0}, "energy per atom over the bulk metal": {"r²SCAN+rVV10": 0.17, "RPBE": 0.05, "PBEsol": 0.17}, "binding per atom, against free atoms": {"r²SCAN+rVV10": 1.52, "RPBE": 0.69, "PBEsol": 1.41}}, "agreement_on_the_sign": {"heaped less flat, for the whole cluster (positive if flat is lower)": "all 3 methods agree", "binding per atom, against lone adatoms": "too close to tell, as a value is within 0.04 eV of zero"}, "structures_in_r²SCAN+rVV10": {"surface_cell_ang": [[10.07, 0.0], [5.04, 8.72]], "flat": {"shape": "a line", "raised_atoms": 0, "distances_between_neighbours_ang": [2.6], "each_atom's_nearest_in_the_slab_ang": ["Cu 2.41, Cu 2.46, Cu 2.47", "Cu 2.41, Cu 2.46, Cu 2.47"], "heights_over_the_clean_slab's_highest_atom_but_H_ang": [1.94, 1.94], "largest_move_of_a_slab_atom_but_H_ang": 0.04, "bader_charge_e": 0.3, "atoms'_Hirshfeld_moments_muB": [0.0, 0.0], "moment_of_the_cell_muB": 0.0, "work_function_eV": 4.37, "binding_within_the_cluster_lifted_off_and_frozen_eV": 0.02, "binding_of_that_frozen_cluster_to_the_slab_eV": 3.02, "distance_to_its_periodic_image_ang": 7.5, "atoms_from_its_middle_ang": ["Zn -1.30 0.00 0.00", "Zn 1.30 0.00 0.00"], "nearest_slab_atoms_ang": ["Cu 2.55 -0.71 -1.94", "Cu -2.55 -0.71 -1.94", "Cu 0.00 -0.73 -1.96", "Cu -1.28 1.51 -1.95", "Cu 1.28 1.51 -1.95"]}, "heaped": {"shape": "a line", "raised_atoms": 1, "distances_between_neighbours_ang": [2.5], "each_atom's_nearest_in_the_slab_ang": ["Cu 4.64", "Cu 2.41, Cu 2.41, Cu 2.41"], "heights_over_the_clean_slab's_highest_atom_but_H_ang": [4.39, 1.89], "largest_move_of_a_slab_atom_but_H_ang": 0.04, "bader_charge_e": 0.3, "atoms'_Hirshfeld_moments_muB": [0.0, 0.0], "moment_of_the_cell_muB": 0.0, "work_function_eV": 3.83, "binding_within_the_cluster_lifted_off_and_frozen_eV": -0.04, "binding_of_that_frozen_cluster_to_the_slab_eV": 2.16, "distance_to_its_periodic_image_ang": 10.1, "atoms_from_its_middle_ang": ["Zn -0.01 -0.01 1.25", "Zn 0.01 0.01 -1.25"], "nearest_slab_atoms_ang": ["Cu 0.01 1.48 -3.15", "Cu 1.29 -0.73 -3.15", "Cu -1.27 -0.73 -3.15"]}}, "lone_adatom": {"binding_against_the_free_atom_eV": {"r²SCAN+rVV10": 1.52, "RPBE": 0.73, "PBEsol": 1.41}, "in_r²SCAN+rVV10": {"each_atom's_nearest_in_the_slab_ang": ["Cu 2.41, Cu 2.41, Cu 2.41"], "heights_over_the_clean_slab's_highest_atom_but_H_ang": [1.89], "largest_move_of_a_slab_atom_but_H_ang": 0.03, "bader_charge_e": 0.2, "atoms'_Hirshfeld_moments_muB": [0.0], "moment_of_the_cell_muB": 0.0, "work_function_eV": 4.44}}, "free_atom's_unpaired_electrons": {"r²SCAN+rVV10": 0.0, "RPBE": 0.0, "PBEsol": 0.0}, "bulk_metal_cohesive_energy_eV": {"r²SCAN+rVV10": 1.69, "RPBE": 0.74, "PBEsol": 1.58}, "clean_slab_in_r²SCAN+rVV10": {"work_function_eV": 4.93}, "run_times": ["search for a cluster's structures on the learned potential PET-MAD-S v1.6.0, 2 runs (65 to 66 atoms): 123 to 183 s each on 8 vCPUs (AMD EPYC).", "search for a cluster's structures on the learned potential PET-OMat-S v1.0.0, 2 runs (65 to 66 atoms): 89 to 101 s each on 8 vCPUs (AMD EPYC, Intel Xeon).", "r²SCAN+rVV10 points of a first look at a cluster (first steps chosen on PET-MAD-S v1.6.0, corrected to them), in the DFT code, 6 runs (65 to 66 atoms): 16 to 27 s each on one H100.", "r²SCAN+rVV10 points of a first look at a cluster (first steps chosen on PET-OMat-S v1.0.0, corrected to them), in the DFT code, 8 runs (65 to 66 atoms): 15 to 18 s each on one H100.", "r²SCAN+rVV10 points that relax a cluster, with the search for lower states (first steps chosen on PET-OMat-S v1.0.0, corrected to them), in the DFT code, 3 runs (65 to 66 atoms): 31 to 35 s each on one H100.", "r²SCAN+rVV10 points that relax a cluster, with the search for lower states (first steps chosen on PET-MAD-S v1.6.0, corrected to them), in the DFT code, 3 runs (65 to 66 atoms): 34 to 35 s each on one H100.", "RPBE points that relax a cluster, with the search for lower states (first steps chosen on PET-OMat-S v1.0.0, corrected to them), in the DFT code, 2 runs (65 to 66 atoms): 24 to 27 s each on one H100.", "PBEsol points that relax a cluster, with the search for lower states (first steps chosen on PET-OMat-S v1.0.0, corrected to them), in the DFT code, 2 runs (65 to 66 atoms): 20 to 22 s each on one H100.", "r²SCAN+rVV10 single points of a cluster lifted off its slab, with the search for lower states, in the DFT code, 2 runs (2 atoms): 9 to 10 s each on one H100.", "RPBE points that relax a cluster, with the search for lower states (first steps chosen on PET-MAD-S v1.6.0, corrected to them), in the DFT code (66 atoms): 27 s on one H100.", "PBEsol points that relax a cluster, with the search for lower states (first steps chosen on PET-MAD-S v1.6.0, corrected to them), in the DFT code (66 atoms): 26 s on one H100.", "r²SCAN+rVV10 relaxation of a bulk metal in the DFT code, 2 runs (1 to 2 atoms): 8 to 10 s each on 8 vCPUs (AMD EPYC).", "r²SCAN+rVV10 relaxation of a clean slab (64 atoms): 299 s on 16 vCPUs (AMD EPYC).", "test of whether clusters break a slab's bonds, on the learned potential PET-MAD-S v1.6.0 (68 atoms): 115 s on 4 vCPUs (AMD EPYC).", "test of whether clusters break a slab's bonds, on the learned potential PET-OMat-S v1.0.0 (68 atoms): 63 s on 4 vCPUs (AMD EPYC).", "RPBE relaxation of a bulk metal in the DFT code, 2 runs (1 to 2 atoms): 6 to 8 s each on 8 vCPUs (AMD EPYC).", "RPBE relaxation of a clean slab, 2 runs (64 atoms): 15 to 170 s each on 16 vCPUs (AMD EPYC).", "PBEsol relaxation of a bulk metal in the DFT code, 2 runs (1 to 2 atoms): 7 to 8 s each on 8 vCPUs (AMD EPYC).", "PBEsol relaxation of a clean slab, 2 runs (64 atoms): 14 to 159 s each on 16 vCPUs (AMD EPYC).", "r²SCAN+rVV10 single point of a clean slab, with the search for lower states, in the DFT code (64 atoms): 285 s on 16 vCPUs (AMD EPYC).", "r²SCAN+rVV10 states of a free atom in the DFT code (1 atoms): 23 s on 8 vCPUs (AMD EPYC).", "RPBE single point of a clean slab, with the search for lower states, in the DFT code (64 atoms): 152 s on 16 vCPUs (AMD EPYC).", "RPBE states of a free atom in the DFT code (1 atoms): 7 s on 8 vCPUs (AMD EPYC).", "PBEsol single point of a clean slab, with the search for lower states, in the DFT code (64 atoms): 147 s on 16 vCPUs (AMD EPYC).", "PBEsol states of a free atom in the DFT code (1 atoms): 11 s on 8 vCPUs (AMD EPYC)."]}